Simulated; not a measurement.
{"material": "R-3m Bi₂Te₂S(0001) on R-3m MgAl₂Se₄(0001)", "family": "junctions of semiconductors and insulators", "design": {"substrate": "MgAl2Se4", "film": "Bi2Te2S", "fit": 1}, "method": "One abrupt interface between two stoichiometric slabs in vacuum, at 0 K, with the film strained to the substrate. Indices are on the axes of each space group's standard setting. Each crystal was relaxed beforehand in r²SCAN+rVV10 in VASP. The learned potential PET-MAD ranked its faces and endings, and with D3 chose the arrangement, and but for magnetic metals and some other magnets set the film's thinning and inner displacements and each slab's far face, which DFT holds as they are. r²SCAN+rVV10 in our DFT code (PAW, 480 eV, dipole correction) relaxed up to 6 Å on each side of the interface, and the same atoms of each slab alone, for up to three pairs of endings. The values are those of the pair with the highest work of separation less the cost of its two cuts, which is the potential's less what the bare slabs gain in DFT. Band edges are those of the unstrained bulk crystals in HSE06, plus any spin–orbit shift, lined up by the atoms' potentials in each slab's middle, and followed to the interface along any field there. The spin–orbit shifts of Bi₂Te₂S are HSE06's own, on that build. They're how far the whole zone's edges move, against the mean potential, when the coupling is turned on. The spin–orbit shifts of MgAl₂Se₄ are from r²SCAN in VASP.", "check_against_measurements": {"summary": "The valence offsets were compared with published measurements on 103 pairs, whatever face was measured, and the conduction offsets on 40, many of them derived from measured gaps. They were 0.91 and 0.93 eV off (root mean square). Half of the valence offsets were within 0.38 eV, but 19 missed by over 1 eV, and the worst by 3.9 eV. Sorted afterwards, those with a face that is said to be made neutral by a partly filled plane, or with a warning of a field, did no better than predicting no change, and those with a gap of over 6 eV were about 1.2 eV off. The work and the dipole are unchecked. About a fifth of the library was added after this comparison: most of its magnets, ordered alloys and semimetals, every crystal of over 24 atoms, and those with Pr, Nd or a noble gas.", "properties": {"valence offset": {"bar": "missed, with a mean error in a change of 0.92 eV, against a bar of 0.35 and 1.76 for predicting no change", "least_change_taken_as_resolved": "0.95 eV"}, "conduction offset": {"bar": "missed, with a mean error in a change of 0.70 eV, against a bar of 0.35 and 1.42 for predicting no change", "least_change_taken_as_resolved": "0.95 eV"}}}, "known_limit": "Our DFT code often warns that a k-mesh, which is shifted off Γ, lacks the crystal's symmetry. For 107 bulk crystals with that warning, the HSE06 gaps were within 0.1 eV of VASP's. Its effect on the slabs is untested.", "warnings": ["Nothing tests how far the two crystals would react in time, or whether this interface could be grown. Other faces, endings or oxygen contents can give very different values."], "caution": "Some of these results are doubtful; see the notes after them.", "substrate": {"formula": "MgAl2Se4", "space_group": "R-3m", "lattice_lengths_A": [3.874, 3.874, 38.571], "face": "(0001)", "cells_in_the_ending": 1, "outer_planes_before_relaxing": "Se, Al at 1.1 Å", "on_the_relaxed_bare_face": "each element's outermost atom lies at a depth of 0.0 Å for Se, 1.1 Å for Al and 4.8 Å for Mg", "hse06_gap_eV": 1.96, "r2scan_rvv10_gap_without_spin_orbit_coupling_eV": 1.75, "spin_orbit_coupling_included": true, "bare_ionisation_energy_eV": 5.38, "bare_electron_affinity_eV": 3.42}, "film": {"formula": "Bi2Te2S", "space_group": "R-3m", "lattice_lengths_A": [4.259, 4.259, 30.581], "face": "(0001)", "cells_in_the_ending": 1, "outer_planes_before_relaxing": "Te, Bi at 1.8 Å", "on_the_relaxed_bare_face": "each element's outermost atom lies at a depth of 0.0 Å for Te, 1.7 Å for Bi and 3.4 Å for S", "note": "The lattice lengths are the unstrained crystal's, and the bare levels the strained film's.", "hse06_gap_eV": 0.14, "r2scan_rvv10_gap_without_spin_orbit_coupling_eV": 0.61, "spin_orbit_coupling_included": true, "bare_ionisation_energy_eV": 5.46, "bare_electron_affinity_eV": 5.32}, "fit": "7 cells of Bi₂Te₂S(0001) on 9 of MgAl₂Se₄(0001), with [1-540] along [1-210], in 117.0 Å² and 231 atoms; the film is strained by +3.1% and +3.1% in the plane and −4.6% along its normal", "values": {"valence_offset_eV": -0.01, "conduction_offset_eV": -1.83, "work_of_separation_J_per_m2": 0.2, "shortest_distance_across_A": 3.73, "interface_dipole_eV": 0.08, "alignment": "between types I and II, as the two valence edges are nearly level"}, "standard_errors": {}, "definitions": {"valence_offset_eV": "The film's valence edge less the substrate's.", "conduction_offset_eV": "The film's conduction edge less the substrate's.", "work_of_separation_J_per_m2": "The energy to part the interface into two relaxed slabs, with the film still strained.", "shortest_distance_across_A": "The shortest distance between an atom of the substrate and one of the film.", "interface_dipole_eV": "How far joining raises the film's levels against the substrate's, from where a common vacuum level puts them."}, "search": ["the learned potential PET-MAD, with D3's dispersion, relaxed 32 placings, and has a work of separation of 0.20 J/m² for this one", "MgAl₂Se₄ ends, before relaxing and in one cell of its face, in Se, Al at 1.1 Å", "Bi₂Te₂S ends, before relaxing and in one cell of its face, in Te, Bi at 1.8 Å"], "other_endings": [], "bonding": "shortest distance across 3.73 Å (Te–Se, the film's atom first); contacts within 1.17 times their covalent radii and 0.7 Å of both atoms' shortest: none", "structure": {"cell_A": [[11.622, 0.0, 0.0], [-5.811, 10.065, 0.0], [0.0, 0.0, 67.2]], "symbols": "Se Al Se Mg Se Al Se Se Al Se Mg Se Al Se Se Al Se Mg Se Al Se Se Al Se Mg Se Al Se Se Al Se Mg Se Al Se Se Al Se Mg Se Al Se Se Al Se Mg Se Al Se Se Al Se Mg Se Al Se Se Al Se Mg Se Al Se Se Al Se Mg Se Al Se Se Al Se Mg Se Al Se Se Al Se Mg Se Al Se Se Al Se Mg Se Al Se Se Al Se Mg Se Al Se Se Al Se Mg Se Al Se Se Al Se Mg Se Al Se Se Al Se Mg Se Al Se Se Al Se Mg Se Al Se Te Bi S Bi Te Te Bi S Bi Te Te Bi S Bi Te Te Bi S Bi Te Te Bi S Bi Te Te Bi S Bi Te Te Bi S Bi Te Te Bi S Bi Te Te Bi S Bi Te Te Bi S Bi Te Te Bi S Bi Te Te Bi S Bi Te Te Bi S Bi Te Te Bi S Bi Te Te Bi S Bi Te Te Bi S Bi Te Te Bi S Bi Te Te Bi S Bi Te Te Bi S Bi Te Te Bi S Bi Te Te Bi S Bi Te", "substrate_atoms": 126, "positions_from_the_learned_potential_A": [[1.94, 1.1, 7.51], [0.0, 2.22, 8.56], [0.0, 2.24, 10.85], [1.94, 1.12, 12.28], [1.94, 3.36, 13.71], [-0.0, 0.0, 16.0], [1.94, 1.12, 17.05], [1.94, 3.36, 20.37], [1.94, 1.12, 21.42], [1.94, 1.12, 23.71], [0.0, 0.0, 25.14], [0.0, 2.24, 26.57], [0.01, 2.26, 28.85], [0.02, 0.02, 29.88], [0.0, 4.46, 7.51], [-1.93, 5.58, 8.56], [-1.94, 5.59, 10.85], [0.0, 4.47, 12.28], [-0.0, 6.71, 13.71], [-1.94, 3.36, 16.0], [0.0, 4.47, 17.05], [-0.0, 6.71, 20.37], [0.0, 4.47, 21.42], [0.0, 4.47, 23.71], [9.69, 3.36, 25.14], [-1.94, 5.59, 26.57], [-1.95, 5.58, 28.86], [-1.93, 3.36, 29.93], [-1.93, 7.81, 7.51], [-3.87, 8.93, 8.56], [-3.87, 8.95, 10.85], [-1.94, 7.83, 12.28], [-1.94, 10.07, 13.71], [-3.87, 6.71, 16.0], [-1.94, 7.83, 17.05], [-1.94, 10.07, 20.37], [-1.94, 7.83, 21.42], [-1.94, 7.83, 23.71], [7.75, 6.71, 25.14], [-3.87, 8.95, 26.55], [-3.88, 8.94, 28.83], [7.73, 6.71, 29.88], [5.81, 1.1, 7.51], [3.88, 2.22, 8.56], [3.88, 2.24, 10.85], [5.81, 1.12, 12.28], [5.81, 3.36, 13.71], [3.87, 0.0, 16.0], [5.81, 1.12, 17.05], [5.81, 3.36, 20.37], [5.81, 1.12, 21.42], [5.81, 1.12, 23.71], [3.87, -0.0, 25.14], [3.88, 2.23, 26.57], [3.89, 2.23, 28.85], [-1.93, 10.04, 29.87], [3.88, 4.46, 7.51], [1.94, 5.58, 8.56], [1.94, 5.59, 10.85], [3.87, 4.47, 12.28], [3.87, 6.71, 13.71], [1.94, 3.36, 16.0], [3.87, 4.47, 17.05], [3.87, 6.71, 20.37], [3.87, 4.47, 21.42], [3.87, 4.47, 23.71], [1.94, 3.36, 25.14], [1.94, 5.59, 26.58], [1.94, 5.59, 28.87], [1.96, 3.35, 29.91], [1.94, 7.81, 7.51], [0.0, 8.93, 8.56], [0.0, 8.95, 10.85], [1.94, 7.83, 12.28], [1.94, 10.07, 13.71], [0.0, 6.71, 16.0], [1.94, 7.83, 17.05], [1.94, 10.07, 20.37], [1.94, 7.83, 21.42], [1.94, 7.83, 23.71], [0.0, 6.71, 25.14], [0.01, 8.94, 26.57], [0.02, 8.92, 28.85], [-0.01, 6.69, 29.92], [9.69, 1.1, 7.51], [7.75, 2.22, 8.56], [7.75, 2.24, 10.85], [9.69, 1.12, 12.28], [9.69, 3.36, 13.71], [7.75, 0.0, 16.0], [9.69, 1.12, 17.05], [9.69, 3.36, 20.37], [9.69, 1.12, 21.42], [9.69, 1.12, 23.71], [7.75, -0.0, 25.14], [7.75, 2.23, 26.58], [7.76, 2.23, 28.87], [1.94, 10.06, 29.93], [7.75, 4.46, 7.51], [5.81, 5.58, 8.56], [5.81, 5.59, 10.85], [7.75, 4.47, 12.28], [7.75, 6.71, 13.71], [5.81, 3.36, 16.0], [7.75, 4.47, 17.05], [7.75, 6.71, 20.37], [7.75, 4.47, 21.42], [7.75, 4.47, 23.71], [5.81, 3.36, 25.14], [5.81, 5.59, 26.57], [5.79, 5.58, 28.86], [5.82, 3.34, 29.92], [5.81, 7.81, 7.51], [3.88, 8.93, 8.56], [3.88, 8.95, 10.85], [5.81, 7.83, 12.28], [5.81, 10.07, 13.71], [3.87, 6.71, 16.0], [5.81, 7.83, 17.05], [5.81, 10.07, 20.37], [5.81, 7.83, 21.42], [5.81, 7.83, 23.71], [3.87, 6.71, 25.14], [3.88, 8.94, 26.57], [3.88, 8.95, 28.86], [3.87, 6.72, 29.92], [7.04, 4.54, 59.69], [6.21, 6.93, 57.99], [-2.92, 6.45, 56.3], [7.04, 4.53, 54.64], [6.21, 6.93, 52.94], [-2.92, 6.45, 49.94], [-3.75, 8.84, 48.24], [6.21, 6.93, 46.58], [-2.92, 6.45, 44.92], [-3.75, 8.85, 43.21], [6.21, 6.92, 40.22], [-2.92, 6.45, 38.51], [-3.74, 8.84, 36.84], [6.22, 6.93, 35.17], [-2.89, 6.45, 33.48], [2.89, 3.1, 59.69], [2.06, 5.5, 57.99], [4.55, 5.02, 56.3], [2.89, 3.09, 54.64], [2.06, 5.49, 52.94], [4.55, 5.01, 49.94], [3.72, 7.4, 48.24], [2.06, 5.49, 46.58], [4.55, 5.01, 44.92], [3.72, 7.41, 43.21], [2.06, 5.49, 40.22], [4.55, 5.01, 38.51], [3.72, 7.4, 36.84], [2.07, 5.49, 35.15], [4.57, 5.0, 33.45], [6.21, 0.22, 59.69], [5.38, 2.62, 57.99], [7.87, 2.14, 56.3], [6.21, 0.22, 54.64], [5.38, 2.61, 52.94], [7.87, 2.13, 49.94], [7.04, 4.53, 48.24], [5.38, 2.61, 46.58], [7.87, 2.13, 44.92], [7.04, 4.53, 43.21], [5.38, 2.61, 40.22], [7.87, 2.13, 38.51], [7.05, 4.53, 36.86], [5.39, 2.63, 35.17], [7.88, 2.14, 33.45], [10.36, 1.66, 59.69], [-2.09, 4.06, 57.99], [0.4, 3.58, 56.3], [10.36, 1.65, 54.64], [-2.09, 4.05, 52.94], [0.4, 3.57, 49.94], [-0.43, 5.97, 48.24], [-2.09, 4.05, 46.58], [0.4, 3.57, 44.92], [-0.43, 5.97, 43.21], [-2.09, 4.05, 40.22], [0.4, 3.57, 38.51], [-0.41, 5.98, 36.84], [-2.08, 4.05, 35.17], [0.39, 3.57, 33.45], [-3.75, 8.85, 59.69], [1.23, 1.18, 57.99], [3.72, 0.7, 56.3], [-3.75, 8.84, 54.64], [1.23, 1.18, 52.94], [3.72, 0.69, 49.94], [2.89, 3.09, 48.24], [1.23, 1.18, 46.58], [3.72, 0.7, 44.92], [2.89, 3.09, 43.21], [1.23, 1.17, 40.22], [3.72, 0.69, 38.51], [2.89, 3.1, 36.84], [1.23, 1.19, 35.17], [3.72, 0.72, 33.49], [-0.43, 5.98, 59.69], [-1.26, 8.37, 57.99], [1.23, 7.89, 56.3], [-0.43, 5.97, 54.64], [-1.26, 8.37, 52.94], [1.23, 7.88, 49.94], [6.21, 0.21, 48.24], [-1.26, 8.36, 46.58], [1.23, 7.89, 44.92], [6.21, 0.22, 43.21], [-1.26, 8.36, 40.22], [1.23, 7.88, 38.51], [6.22, 0.22, 36.85], [-1.24, 8.37, 35.17], [1.25, 7.91, 33.44], [3.72, 7.41, 59.69], [2.89, 9.81, 57.99], [5.38, 9.33, 56.3], [3.72, 7.41, 54.64], [2.89, 9.8, 52.94], [5.38, 9.32, 49.94], [10.36, 1.65, 48.24], [2.89, 9.8, 46.58], [5.38, 9.32, 44.92], [10.36, 1.66, 43.21], [2.89, 9.8, 40.22], [5.38, 9.32, 38.51], [10.36, 1.66, 36.86], [2.89, 9.81, 35.16], [5.38, 9.31, 33.49]], "relaxed_positions_A": [[1.94, 1.1, 7.51], [0.0, 2.22, 8.56], [0.0, 2.24, 10.85], [1.94, 1.12, 12.28], [1.94, 3.36, 13.71], [0.0, 0.0, 16.0], [1.94, 1.12, 17.05], [1.94, 3.36, 20.37], [1.94, 1.12, 21.42], [1.94, 1.12, 23.71], [0.0, 0.0, 25.14], [0.0, 2.24, 26.57], [0.01, 2.26, 28.85], [0.01, 0.02, 29.88], [0.0, 4.46, 7.51], [-1.93, 5.58, 8.56], [-1.94, 5.59, 10.85], [0.0, 4.47, 12.28], [0.0, 6.71, 13.71], [-1.94, 3.36, 16.0], [0.0, 4.47, 17.05], [0.0, 6.71, 20.37], [0.0, 4.47, 21.42], [0.0, 4.47, 23.71], [9.69, 3.36, 25.14], [-1.94, 5.59, 26.57], [-1.95, 5.59, 28.86], [-1.93, 3.36, 29.93], [-1.93, 7.81, 7.51], [-3.87, 8.93, 8.56], [-3.87, 8.95, 10.85], [-1.94, 7.83, 12.28], [-1.94, 10.07, 13.71], [-3.87, 6.71, 16.0], [-1.94, 7.83, 17.05], [-1.94, 10.07, 20.37], [-1.94, 7.83, 21.42], [-1.94, 7.83, 23.71], [7.75, 6.71, 25.14], [-3.87, 8.95, 26.55], [-3.88, 8.94, 28.83], [7.73, 6.72, 29.88], [5.81, 1.1, 7.51], [3.88, 2.22, 8.56], [3.88, 2.24, 10.85], [5.81, 1.12, 12.28], [5.81, 3.36, 13.71], [3.87, 0.0, 16.0], [5.81, 1.12, 17.05], [5.81, 3.36, 20.37], [5.81, 1.12, 21.42], [5.81, 1.12, 23.71], [3.87, 0.0, 25.14], [3.88, 2.24, 26.57], [3.89, 2.23, 28.85], [-1.93, 10.04, 29.87], [3.88, 4.46, 7.51], [1.94, 5.58, 8.56], [1.94, 5.59, 10.85], [3.87, 4.47, 12.28], [3.87, 6.71, 13.71], [1.94, 3.36, 16.0], [3.87, 4.47, 17.05], [3.87, 6.71, 20.37], [3.87, 4.47, 21.42], [3.87, 4.47, 23.71], [1.94, 3.36, 25.14], [1.94, 5.59, 26.58], [1.94, 5.59, 28.87], [1.96, 3.35, 29.91], [1.94, 7.81, 7.51], [0.0, 8.93, 8.56], [0.0, 8.95, 10.85], [1.94, 7.83, 12.28], [1.94, 10.07, 13.71], [0.0, 6.71, 16.0], [1.94, 7.83, 17.05], [1.94, 10.07, 20.37], [1.94, 7.83, 21.42], [1.94, 7.83, 23.71], [0.0, 6.71, 25.14], [0.01, 8.94, 26.57], [0.01, 8.93, 28.85], [-0.01, 6.69, 29.92], [9.69, 1.1, 7.51], [7.75, 2.22, 8.56], [7.75, 2.24, 10.85], [9.69, 1.12, 12.28], [9.69, 3.36, 13.71], [7.75, 0.0, 16.0], [9.69, 1.12, 17.05], [9.69, 3.36, 20.37], [9.69, 1.12, 21.42], [9.69, 1.12, 23.71], [7.75, 0.0, 25.14], [7.75, 2.24, 26.58], [7.75, 2.23, 28.87], [1.94, 10.06, 29.92], [7.75, 4.46, 7.51], [5.81, 5.58, 8.56], [5.81, 5.59, 10.85], [7.75, 4.47, 12.28], [7.75, 6.71, 13.71], [5.81, 3.36, 16.0], [7.75, 4.47, 17.05], [7.75, 6.71, 20.37], [7.75, 4.47, 21.42], [7.75, 4.47, 23.71], [5.81, 3.36, 25.14], [5.8, 5.59, 26.57], [5.79, 5.59, 28.86], [5.81, 3.35, 29.92], [5.81, 7.81, 7.51], [3.88, 8.93, 8.56], [3.88, 8.95, 10.85], [5.81, 7.83, 12.28], [5.81, 10.07, 13.71], [3.87, 6.71, 16.0], [5.81, 7.83, 17.05], [5.81, 10.07, 20.37], [5.81, 7.83, 21.42], [5.81, 7.83, 23.71], [3.87, 6.71, 25.14], [3.87, 8.95, 26.57], [3.87, 8.95, 28.86], [3.87, 6.72, 29.93], [7.04, 4.54, 59.73], [6.21, 6.94, 58.02], [-2.92, 6.46, 56.34], [7.05, 4.54, 54.68], [6.21, 6.93, 52.97], [-2.91, 6.45, 49.98], [-3.74, 8.85, 48.27], [6.21, 6.93, 46.61], [-2.92, 6.45, 44.95], [-3.75, 8.85, 43.24], [6.22, 6.93, 40.25], [-2.91, 6.45, 38.55], [-3.74, 8.85, 36.86], [6.22, 6.92, 35.21], [-2.89, 6.44, 33.51], [2.89, 3.1, 59.73], [2.06, 5.5, 58.02], [4.55, 5.02, 56.34], [2.89, 3.1, 54.68], [2.06, 5.5, 52.97], [4.56, 5.01, 49.98], [3.73, 7.41, 48.27], [2.06, 5.49, 46.61], [4.56, 5.01, 44.95], [3.72, 7.41, 43.24], [2.07, 5.49, 40.25], [4.56, 5.01, 38.55], [3.73, 7.4, 36.86], [2.07, 5.49, 35.18], [4.57, 5.0, 33.48], [6.21, 0.23, 59.73], [5.38, 2.63, 58.02], [7.87, 2.15, 56.34], [6.22, 0.22, 54.68], [5.38, 2.62, 52.97], [7.88, 2.14, 49.98], [7.05, 4.53, 48.27], [5.38, 2.62, 46.61], [7.88, 2.14, 44.95], [7.04, 4.54, 43.24], [5.39, 2.62, 40.25], [7.88, 2.14, 38.55], [7.05, 4.54, 36.89], [5.39, 2.63, 35.21], [7.88, 2.14, 33.49], [10.36, 1.67, 59.73], [-2.09, 4.06, 58.02], [0.4, 3.58, 56.34], [10.37, 1.66, 54.68], [-2.09, 4.06, 52.97], [0.41, 3.58, 49.98], [-0.42, 5.97, 48.27], [-2.09, 4.06, 46.61], [0.4, 3.58, 44.95], [-0.43, 5.97, 43.24], [-2.08, 4.05, 40.25], [0.41, 3.57, 38.55], [-0.41, 5.98, 36.87], [-2.08, 4.05, 35.21], [0.38, 3.58, 33.49], [-3.75, 8.86, 59.73], [1.23, 1.19, 58.02], [3.72, 0.71, 56.34], [-3.75, 8.85, 54.68], [1.23, 1.18, 52.97], [3.73, 0.7, 49.98], [2.9, 3.1, 48.27], [1.23, 1.18, 46.61], [3.73, 0.7, 44.95], [2.89, 3.1, 43.24], [1.24, 1.18, 40.25], [3.73, 0.7, 38.55], [2.88, 3.11, 36.87], [1.23, 1.18, 35.21], [3.72, 0.72, 33.52], [-0.43, 5.98, 59.73], [-1.26, 8.38, 58.02], [1.23, 7.9, 56.34], [-0.43, 5.97, 54.68], [-1.26, 8.37, 52.97], [1.24, 7.89, 49.98], [6.22, 0.22, 48.27], [-1.26, 8.37, 46.61], [1.23, 7.89, 44.95], [6.21, 0.22, 43.24], [-1.25, 8.37, 40.25], [1.24, 7.89, 38.55], [6.22, 0.22, 36.88], [-1.24, 8.37, 35.21], [1.25, 7.91, 33.48], [3.72, 7.42, 59.73], [2.89, 9.82, 58.02], [5.38, 9.34, 56.34], [3.73, 7.41, 54.68], [2.89, 9.81, 52.97], [5.39, 9.33, 49.98], [10.37, 1.66, 48.27], [2.89, 9.81, 46.61], [5.39, 9.33, 44.95], [10.36, 1.66, 43.24], [2.9, 9.81, 40.25], [5.39, 9.33, 38.55], [10.37, 1.66, 36.88], [2.89, 9.8, 35.21], [5.38, 9.31, 33.52]], "largest_force_eV_per_A": 0.018}, "notes_on_the_results": {"warnings": ["Spin–orbit coupling may close or invert Bi₂Te₂S's gap, so its edges may be out by a few tenths of an eV.", "The comparison with measurements had no search of the whole zone, and took every spin–orbit shift from r²SCAN, so it doesn't test how the edges of Bi₂Te₂S are found here."]}, "run_times": ["structure search with the learned potential PET-MAD and D3 (231 atoms): 485 s on 16 vCPUs (AMD EPYC).", "r²SCAN+rVV10 potentials and edges of a bulk crystal in our DFT code, 2 runs (5 to 7 atoms): 10 to 14 s each on 16 vCPUs (AMD EPYC).", "HSE06 band edges of a bulk crystal in our DFT code, 2 runs (5 to 7 atoms): 10 to 16 s each on 16 vCPUs (AMD EPYC).", "r²SCAN+rVV10 relaxation of a slab in our DFT code, 3 runs (105 to 231 atoms): 161 to 874 s each on 16 vCPUs (AMD EPYC, Intel Xeon).", "r²SCAN+rVV10 single point of a slab in our DFT code, 3 runs (105 to 231 atoms): 87 to 510 s each on 16 vCPUs (Intel Xeon).", "HSE06 band edges of MgAl₂Se₄, at listed points and over the zone, in our DFT code (7 atoms): 17 s on 16 vCPUs (AMD EPYC).", "HSE06 band edges of Bi₂Te₂S, at listed points and over the zone, in our DFT code (5 atoms): 21 s on 16 vCPUs (Intel Xeon).", "HSE06 band edges of Bi₂Te₂S over the zone, without and with spin–orbit coupling, each started from r²SCAN, in our DFT code (5 atoms): 418 s on 16 vCPUs (Intel Xeon)."]}